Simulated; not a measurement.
{"material": "Fm-3m MnSe(100) on I-42d ZnSnP₂(110)", "family": "junctions of semiconductors and insulators", "design": {"substrate": "ZnSnP2", "film": "MnSe", "fit": 1}, "method": "One abrupt interface between two stoichiometric slabs in vacuum, at 0 K, with the film strained to the substrate. Indices are on the axes of each space group's standard setting. Each crystal was relaxed beforehand in r²SCAN+rVV10 in VASP. The learned potential PET-MAD ranked its faces and endings, and with D3 chose the arrangement, and but for magnetic metals and some other magnets set the film's thinning and inner displacements and each slab's far face, which DFT holds as they are. r²SCAN+rVV10 in our DFT code (PAW, 480 eV, dipole correction) relaxed up to 6 Å on each side of the interface, and the same atoms of each slab alone, for up to three pairs of endings. The values are those of the pair with the highest work of separation less the cost of its two cuts, which is the potential's less what the bare slabs gain in DFT. Band edges are those of the unstrained bulk crystals in HSE06, plus any spin–orbit shift from r²SCAN in VASP, lined up by the atoms' potentials in each slab's middle, and followed to the interface along any field there.", "check_against_measurements": {"summary": "The valence offsets were compared with published measurements on 103 pairs, whatever face was measured, and the conduction offsets on 40, many of them derived from measured gaps. They were 0.91 and 0.93 eV off (root mean square). Half of the valence offsets were within 0.38 eV, but 19 missed by over 1 eV, and the worst by 3.9 eV. Sorted afterwards, those with a face that is said to be made neutral by a partly filled plane, or with a warning of a field, did no better than predicting no change, and those with a gap of over 6 eV were about 1.2 eV off. The work and the dipole are unchecked. About a fifth of the library was added after this comparison: most of its magnets, ordered alloys and semimetals, every crystal of over 24 atoms, and those with Pr, Nd or a noble gas.", "properties": {"valence offset": {"bar": "missed, with a mean error in a change of 0.92 eV, against a bar of 0.35 and 1.76 for predicting no change", "least_change_taken_as_resolved": "0.95 eV"}, "conduction offset": {"bar": "missed, with a mean error in a change of 0.70 eV, against a bar of 0.35 and 1.42 for predicting no change", "least_change_taken_as_resolved": "0.95 eV"}}}, "known_limit": "Our DFT code often warns that a k-mesh, which is shifted off Γ, lacks the crystal's symmetry. For 107 bulk crystals with that warning, the HSE06 gaps were within 0.1 eV of VASP's. Its effect on the slabs is untested.", "warnings": ["HSE06 can miss a magnet's gap by over 1 eV. It makes those of iron(III)'s and chromium(III)'s oxides too wide, and those of manganese(II)'s compounds too narrow.", "Nothing tests how far the two crystals would react in time, or whether this interface could be grown. Other faces, endings or oxygen contents can give very different values."], "substrate": {"formula": "ZnSnP2", "space_group": "I-42d", "lattice_lengths_A": [5.631, 5.631, 11.285], "face": "(110)", "cells_in_the_ending": 1, "outer_planes_before_relaxing": "ZnSnP₂, ZnSnP₂ at 2.1 Å", "on_the_relaxed_bare_face": "each element's outermost atom lies at a depth of 0.0 Å for P, 0.6 Å for Sn and 0.7 Å for Zn", "hse06_gap_eV": 1.72, "r2scan_rvv10_gap_without_spin_orbit_coupling_eV": 1.29, "spin_orbit_coupling_included": true, "bare_ionisation_energy_eV": 5.61, "bare_electron_affinity_eV": 3.9}, "film": {"formula": "MnSe", "space_group": "Fm-3m", "lattice_lengths_A": [5.398, 5.398, 5.398], "face": "(100)", "cells_in_the_ending": 1, "outer_planes_before_relaxing": "Mn₂Se₂, Mn₂Se₂ at 2.7 Å", "on_the_relaxed_bare_face": "each element's outermost atom lies at a depth of 0.0 Å for Se and 0.2 Å for Mn", "space_group_note": "The group is that without the spins. The cell was relaxed in a magnetic order of lower symmetry.", "note": "The lattice lengths are the unstrained crystal's, and the bare levels the strained film's.", "hse06_gap_eV": 2.2, "r2scan_rvv10_gap_without_spin_orbit_coupling_eV": 1.45, "spin_orbit_coupling_included": true, "bare_ionisation_energy_eV": 4.93, "bare_electron_affinity_eV": 2.73}, "fit": "3 cells of MnSe(100) on 2 of ZnSnP₂(110), with [01-1] along [1-10], in 89.9 Å² and 204 atoms; the film is strained by +4.4% and −1.5% in the plane and −0.6% along its normal", "values": {"valence_offset_eV": 0.03, "conduction_offset_eV": 0.51, "work_of_separation_J_per_m2": 0.82, "shortest_distance_across_A": 2.51, "interface_dipole_eV": -0.66, "alignment": "between types I and II, as the two valence edges are nearly level"}, "standard_errors": {}, "definitions": {"valence_offset_eV": "The film's valence edge less the substrate's.", "conduction_offset_eV": "The film's conduction edge less the substrate's.", "work_of_separation_J_per_m2": "The energy to part the interface into two relaxed slabs, with the film still strained.", "shortest_distance_across_A": "The shortest distance between an atom of the substrate and one of the film.", "interface_dipole_eV": "How far joining raises the film's levels against the substrate's, from where a common vacuum level puts them."}, "search": ["the learned potential PET-MAD, with D3's dispersion, relaxed 32 placings, and has a work of separation of 0.75 J/m² for this one", "ZnSnP₂ ends, before relaxing and in one cell of its face, in ZnSnP₂, ZnSnP₂ at 2.1 Å", "MnSe ends, before relaxing and in one cell of its face, in Mn₂Se₂, Mn₂Se₂ at 2.7 Å", "the potential has no spin, and was given Mg in place of Mn"], "other_endings": [], "bonding": "shortest distance across 2.51 Å (Mn–P, the film's atom first); contacts within 1.17 times their covalent radii and 0.7 Å of both atoms' shortest: Mn–P 4.5 per nm² at 2.51–2.58 Å, Se–Sn 2.2 per nm² at 2.71–2.75 Å", "magnetism": ["bulk MnSe is antiferromagnetic, with 4.4 µB on Mn, which came lowest from 3 collinear starts in VASP's r²SCAN before it was relaxed, by 59 meV for each magnetic atom; longer and non-collinear orders weren't tried, and the real crystal's may differ", "in our DFT code's spheres, which differ from VASP's, its magnetic atoms nearest the interface have 4.2 to 4.3 µB on Mn, against 4.3 µB on Mn at the bare face; inside the slab they have 4.3 to 4.4 µB on Mn", "MnSe's cells are counted as magnetic ones, and its slab's moments needn't cancel", "MnSe's spin–orbit shifts are for one arbitrary direction of its spins", "with spins started as in the bulk, the joined cell has 0.0 µB, and its parts 0.0"], "moments_of_the_structures_atoms_bohr_magnetons": [-0.0, -0.0, -0.0, 0.0, 0.0, 0.0, 0.0, 0.0, 0.0, -0.0, -0.0, 0.0, -0.0, -0.0, 0.0, 0.0, 0.0, -0.0, -0.0, 0.0, 0.0, 0.0, -0.0, -0.0, 0.0, -0.0, -0.0, 0.0, -0.0, -0.0, 0.0, 0.0, 0.0, -0.0, -0.0, 0.0, 0.01, 0.0, 0.0, 0.0, -0.0, -0.0, -0.0, 0.0, -0.0, -0.0, 0.0, 0.01, -0.0, 0.0, 0.0, -0.0, -0.0, -0.0, 0.0, -0.0, -0.0, 0.0, 0.0, -0.0, 0.0, -0.0, -0.0, -0.0, -0.0, 0.0, 0.0, -0.0, -0.0, -0.0, 0.0, 0.0, -0.0, 0.0, 0.0, -0.0, 0.0, 0.0, -0.0, -0.0, -0.0, 0.0, 0.0, -0.0, -0.0, -0.0, -0.0, 0.0, 0.0, 0.0, 0.01, -0.0, -0.01, 0.0, -0.01, 0.0, 4.37, 0.02, -4.37, -0.02, 4.4, -0.01, -4.4, 0.01, 4.36, 0.0, -4.36, -0.0, 4.36, -0.0, -4.36, 0.0, 4.36, 0.0, -4.36, 0.0, 4.36, 0.0, -4.36, -0.0, 4.38, -0.0, -4.38, -0.0, 4.33, -0.0, -4.33, 0.0, 4.3, 0.0, -4.25, 0.01, 4.37, 0.02, -4.37, -0.02, 4.4, -0.01, -4.4, 0.01, 4.36, 0.0, -4.36, -0.0, 4.36, -0.0, -4.36, 0.0, 4.36, 0.0, -4.36, -0.0, 4.36, -0.0, -4.36, 0.0, 4.28, -0.0, -4.28, 0.0, 4.3, 0.01, -4.31, -0.01, 4.25, -0.01, -4.26, 0.01, 4.37, 0.02, -4.37, -0.02, 4.4, -0.01, -4.4, 0.01, 4.36, 0.0, -4.36, -0.0, 4.36, -0.0, -4.36, 0.0, 4.36, -0.0, -4.36, -0.0, 4.36, 0.0, -4.36, -0.0, 4.37, 0.01, -4.36, 0.0, 4.36, -0.0, -4.4, 0.01, 4.28, -0.01, -4.33, 0.0], "structure": {"cell_A": [[4.591, 6.506, 0.0], [-9.221, 6.506, 0.0], [0.0, 0.0, 60.48]], "symbols": "P Zn Sn P P Zn Sn P P Zn Sn P P Zn Sn P P Zn Sn P P Zn Sn P P Zn Sn P P Zn Sn P P Zn Sn P P Zn Sn P P Zn Sn P P Zn Sn P P Zn Sn P P Zn Sn P P Zn Sn P P Zn Sn P P Zn Sn P P Zn Sn P P Zn Sn P P Zn Sn P P Zn Sn P P Zn Sn P P Zn Sn P P Zn Sn P Mn Se Mn Se Mn Se Mn Se Mn Se Mn Se Mn Se Mn Se Mn Se Mn Se Mn Se Mn Se Mn Se Mn Se Mn Se Mn Se Mn Se Mn Se Mn Se Mn Se Mn Se Mn Se Mn Se Mn Se Mn Se Mn Se Mn Se Mn Se Mn Se Mn Se Mn Se Mn Se Mn Se Mn Se Mn Se Mn Se Mn Se Mn Se Mn Se Mn Se Mn Se Mn Se Mn Se Mn Se Mn Se Mn Se Mn Se Mn Se Mn Se Mn Se Mn Se Mn Se Mn Se Mn Se", "substrate_atoms": 96, "positions_from_the_learned_potential_A": [[-3.33, 7.29, 7.08], [-0.83, 3.08, 7.67], [-5.51, 6.22, 7.64], [1.23, 3.89, 7.01], [-4.7, 10.49, 9.16], [2.24, 3.29, 9.11], [-9.19, 6.5, 9.22], [-6.86, 7.43, 9.33], [1.2, 4.12, 11.12], [-5.76, 6.5, 11.25], [-1.16, 3.24, 11.24], [-3.5, 7.24, 11.32], [-6.97, 7.25, 13.14], [0.0, 0.0, 13.22], [2.3, 3.25, 13.22], [-4.57, 10.64, 13.31], [-3.42, 7.39, 15.13], [-1.16, 3.25, 15.21], [-5.77, 6.51, 15.21], [1.09, 4.0, 15.3], [-4.68, 10.5, 17.12], [2.3, 3.25, 17.2], [0.0, 0.0, 17.2], [-6.87, 7.39, 17.29], [1.19, 4.14, 19.11], [-5.77, 6.51, 19.19], [-1.16, 3.25, 19.19], [-3.52, 7.25, 19.28], [-6.97, 7.25, 21.1], [0.0, 0.0, 21.19], [2.3, 3.25, 21.19], [-4.57, 10.64, 21.27], [-3.42, 7.39, 23.09], [-1.16, 3.25, 23.18], [-5.77, 6.51, 23.18], [1.09, 4.0, 23.26], [-4.61, 10.46, 25.11], [-6.85, 9.7, 25.11], [-4.58, 12.97, 25.14], [-6.81, 7.33, 25.3], [1.16, 4.17, 26.87], [-5.8, 6.53, 27.37], [-1.12, 3.22, 26.95], [-3.51, 7.24, 27.4], [-7.07, 7.33, 29.18], [-0.02, 0.09, 28.92], [2.21, 3.25, 28.91], [-4.76, 10.77, 29.19], [-1.02, 0.79, 7.08], [-3.14, 9.59, 7.67], [1.4, 6.22, 7.64], [-1.08, 10.4, 7.01], [-2.38, 3.98, 9.16], [-0.07, 9.8, 9.11], [-2.28, 6.5, 9.22], [0.04, 7.43, 9.33], [-5.71, 4.12, 11.12], [1.15, 6.5, 11.25], [-3.48, 9.75, 11.24], [3.4, 7.24, 11.32], [-0.06, 7.25, 13.14], [-2.31, 6.51, 13.22], [-4.61, 3.25, 13.22], [-2.26, 4.14, 13.31], [-1.1, 0.88, 15.13], [-3.47, 9.76, 15.21], [1.14, 6.51, 15.21], [-1.22, 10.5, 15.3], [-2.36, 4.0, 17.12], [-4.61, 3.25, 17.2], [-2.31, 6.51, 17.2], [0.04, 7.39, 17.29], [-5.71, 4.14, 19.11], [1.14, 6.51, 19.19], [-3.47, 9.76, 19.19], [3.39, 7.25, 19.28], [-0.06, 7.25, 21.1], [-2.31, 6.51, 21.19], [-4.61, 3.25, 21.19], [-2.26, 4.14, 21.27], [-1.1, 0.88, 23.09], [-3.47, 9.76, 23.18], [1.14, 6.51, 23.18], [-1.22, 10.5, 23.26], [-2.44, 4.05, 25.01], [-4.68, 3.31, 25.23], [-2.37, 6.55, 25.21], [-0.03, 7.44, 25.2], [-5.7, 4.15, 27.25], [1.11, 6.5, 27.01], [-3.47, 9.76, 27.29], [3.32, 7.26, 27.08], [0.23, 7.03, 29.06], [-1.97, 6.33, 28.97], [0.3, 9.46, 29.0], [-2.04, 3.99, 29.1], [0.89, 6.66, 53.26], [0.5, 9.36, 53.47], [-1.4, 3.4, 53.26], [-1.8, 6.11, 53.47], [0.5, 9.36, 50.74], [-1.4, 3.39, 50.63], [-1.79, 6.11, 50.74], [0.89, 6.65, 50.63], [-1.41, 3.39, 47.95], [-1.79, 6.11, 47.95], [0.89, 6.65, 47.95], [0.5, 9.36, 47.95], [-1.79, 6.11, 45.27], [0.89, 6.65, 45.27], [0.5, 9.36, 45.27], [-1.4, 3.4, 45.27], [0.9, 6.66, 42.59], [0.51, 9.37, 42.59], [-1.4, 3.4, 42.59], [-1.79, 6.11, 42.59], [0.51, 9.37, 39.9], [-1.4, 3.41, 39.9], [-1.79, 6.12, 39.9], [0.9, 6.66, 39.9], [-1.39, 3.41, 37.22], [-1.78, 6.12, 37.22], [0.9, 6.66, 37.22], [0.51, 9.37, 37.22], [-1.78, 6.13, 34.48], [0.91, 6.65, 34.34], [0.52, 9.37, 34.57], [-1.38, 3.4, 34.34], [0.93, 6.68, 31.54], [-4.23, 2.98, 31.73], [-4.51, 5.68, 32.05], [-1.91, 6.19, 31.76], [-2.18, 8.82, 53.26], [-2.57, 11.53, 53.47], [-4.48, 5.57, 53.26], [-4.87, 8.28, 53.47], [-2.57, 11.53, 50.74], [-4.48, 5.56, 50.63], [-4.86, 8.28, 50.74], [-2.18, 8.82, 50.63], [-4.48, 5.56, 47.95], [-4.87, 8.27, 47.95], [-2.18, 8.82, 47.95], [-2.57, 11.53, 47.95], [-4.86, 8.28, 45.27], [-2.18, 8.82, 45.27], [-2.57, 11.53, 45.27], [-4.48, 5.57, 45.27], [-2.18, 8.82, 42.59], [-2.57, 11.54, 42.59], [-4.47, 5.57, 42.59], [-4.86, 8.28, 42.59], [-2.56, 11.54, 39.9], [-4.47, 5.58, 39.9], [-4.86, 8.29, 39.9], [-2.17, 8.83, 39.9], [-4.47, 5.58, 37.22], [-4.86, 8.29, 37.22], [-2.17, 8.83, 37.22], [-2.56, 11.54, 37.22], [-4.88, 8.3, 34.53], [-2.14, 8.82, 34.62], [-7.15, 5.05, 34.52], [-4.45, 5.55, 34.62], [-2.27, 8.83, 32.06], [-2.47, 11.47, 31.89], [-7.45, 7.61, 31.72], [-4.82, 8.28, 31.92], [-5.26, 10.99, 53.26], [3.57, 7.19, 53.47], [-7.55, 7.74, 53.26], [1.28, 3.94, 53.47], [3.58, 7.2, 50.74], [-7.55, 7.73, 50.63], [1.28, 3.94, 50.74], [-5.26, 10.99, 50.63], [-7.55, 7.73, 47.95], [1.28, 3.94, 47.95], [-5.26, 10.99, 47.95], [3.57, 7.19, 47.95], [1.28, 3.94, 45.27], [-5.25, 10.99, 45.27], [3.58, 7.19, 45.27], [-7.55, 7.74, 45.27], [-5.25, 10.99, 42.59], [3.58, 7.2, 42.59], [-7.55, 7.74, 42.59], [1.28, 3.94, 42.59], [3.58, 7.2, 39.9], [-7.54, 7.74, 39.9], [1.29, 3.95, 39.9], [-5.25, 11.0, 39.9], [-7.54, 7.75, 37.22], [1.29, 3.95, 37.22], [-5.25, 11.0, 37.22], [3.59, 7.21, 37.22], [1.3, 3.95, 34.55], [-5.29, 11.03, 34.47], [3.59, 7.21, 34.4], [-7.58, 7.78, 34.45], [-5.08, 10.96, 31.79], [3.6, 7.19, 31.48], [-1.37, 3.38, 31.59], [1.31, 3.95, 31.38]], "relaxed_positions_A": [[-3.33, 7.29, 7.08], [-0.83, 3.08, 7.67], [-5.51, 6.22, 7.64], [1.23, 3.89, 7.01], [-4.7, 10.49, 9.16], [2.24, 3.29, 9.11], [-9.19, 6.5, 9.22], [-6.86, 7.43, 9.33], [1.2, 4.12, 11.12], [-5.76, 6.5, 11.25], [-1.16, 3.24, 11.24], [-3.5, 7.24, 11.32], [-6.97, 7.25, 13.14], [0.0, 0.0, 13.22], [2.3, 3.25, 13.22], [-4.57, 10.64, 13.31], [-3.42, 7.39, 15.13], [-1.16, 3.25, 15.21], [-5.77, 6.51, 15.21], [1.09, 4.0, 15.3], [-4.68, 10.5, 17.12], [2.3, 3.25, 17.2], [0.0, 0.0, 17.2], [-6.87, 7.39, 17.29], [1.19, 4.14, 19.11], [-5.77, 6.51, 19.19], [-1.16, 3.25, 19.19], [-3.52, 7.25, 19.28], [-6.97, 7.25, 21.1], [0.0, 0.0, 21.19], [2.3, 3.25, 21.19], [-4.57, 10.64, 21.27], [-3.42, 7.39, 23.09], [-1.16, 3.25, 23.18], [-5.77, 6.51, 23.18], [1.09, 4.0, 23.26], [-4.61, 10.45, 25.13], [-6.86, 9.7, 25.11], [-4.58, 12.97, 25.14], [-6.81, 7.34, 25.31], [1.17, 4.18, 26.89], [-5.81, 6.53, 27.37], [-1.12, 3.23, 26.98], [-3.52, 7.24, 27.39], [-7.06, 7.31, 29.23], [-0.0, 0.07, 28.91], [2.2, 3.25, 28.94], [-4.75, 10.76, 29.23], [-1.02, 0.79, 7.08], [-3.14, 9.59, 7.67], [1.4, 6.22, 7.64], [-1.08, 10.4, 7.01], [-2.38, 3.98, 9.16], [-0.07, 9.8, 9.11], [-2.28, 6.5, 9.22], [0.04, 7.43, 9.33], [-5.71, 4.12, 11.12], [1.15, 6.5, 11.25], [-3.48, 9.75, 11.24], [3.4, 7.24, 11.32], [-0.06, 7.25, 13.14], [-2.31, 6.51, 13.22], [-4.61, 3.25, 13.22], [-2.26, 4.14, 13.31], [-1.1, 0.88, 15.13], [-3.47, 9.76, 15.21], [1.14, 6.51, 15.21], [-1.22, 10.5, 15.3], [-2.36, 4.0, 17.12], [-4.61, 3.25, 17.2], [-2.31, 6.51, 17.2], [0.04, 7.39, 17.29], [-5.71, 4.14, 19.11], [1.14, 6.51, 19.19], [-3.47, 9.76, 19.19], [3.39, 7.25, 19.28], [-0.06, 7.25, 21.1], [-2.31, 6.51, 21.19], [-4.61, 3.25, 21.19], [-2.26, 4.14, 21.27], [-1.1, 0.88, 23.09], [-3.47, 9.76, 23.18], [1.14, 6.51, 23.18], [-1.22, 10.5, 23.26], [-2.44, 4.04, 25.02], [-4.68, 3.3, 25.22], [-2.37, 6.54, 25.21], [-0.02, 7.44, 25.22], [-5.7, 4.15, 27.25], [1.1, 6.51, 27.03], [-3.47, 9.77, 27.3], [3.32, 7.25, 27.1], [0.22, 7.02, 29.12], [-1.98, 6.34, 28.92], [0.27, 9.47, 29.02], [-2.05, 4.0, 29.16], [0.89, 6.65, 53.18], [0.5, 9.35, 53.39], [-1.41, 3.4, 53.18], [-1.8, 6.1, 53.39], [0.5, 9.36, 50.66], [-1.41, 3.39, 50.56], [-1.8, 6.11, 50.66], [0.89, 6.64, 50.56], [-1.41, 3.39, 47.87], [-1.8, 6.1, 47.87], [0.89, 6.64, 47.87], [0.5, 9.35, 47.87], [-1.8, 6.1, 45.19], [0.89, 6.65, 45.19], [0.5, 9.36, 45.19], [-1.41, 3.39, 45.19], [0.89, 6.65, 42.51], [0.5, 9.36, 42.51], [-1.4, 3.4, 42.51], [-1.79, 6.11, 42.51], [0.51, 9.37, 39.82], [-1.4, 3.4, 39.82], [-1.79, 6.11, 39.82], [0.89, 6.66, 39.82], [-1.4, 3.41, 37.14], [-1.79, 6.12, 37.14], [0.9, 6.66, 37.14], [0.51, 9.37, 37.14], [-1.78, 6.11, 34.44], [0.91, 6.65, 34.33], [0.52, 9.36, 34.51], [-1.38, 3.4, 34.33], [0.95, 6.67, 31.52], [-4.21, 3.0, 31.77], [-4.46, 5.7, 32.06], [-1.9, 6.2, 31.81], [-2.19, 8.82, 53.18], [-2.58, 11.52, 53.39], [-4.48, 5.57, 53.18], [-4.87, 8.27, 53.39], [-2.57, 11.53, 50.66], [-4.48, 5.56, 50.56], [-4.87, 8.27, 50.66], [-2.19, 8.81, 50.56], [-4.48, 5.56, 47.87], [-4.87, 8.27, 47.87], [-2.19, 8.81, 47.87], [-2.58, 11.52, 47.87], [-4.87, 8.27, 45.19], [-2.18, 8.82, 45.19], [-2.57, 11.53, 45.19], [-4.48, 5.56, 45.19], [-2.18, 8.82, 42.51], [-2.57, 11.53, 42.51], [-4.48, 5.57, 42.51], [-4.87, 8.28, 42.51], [-2.57, 11.53, 39.82], [-4.47, 5.57, 39.82], [-4.86, 8.28, 39.82], [-2.18, 8.82, 39.82], [-4.47, 5.57, 37.14], [-4.86, 8.29, 37.14], [-2.18, 8.83, 37.14], [-2.57, 11.54, 37.14], [-4.88, 8.29, 34.48], [-2.14, 8.82, 34.59], [-7.16, 5.04, 34.47], [-4.46, 5.54, 34.6], [-2.24, 8.82, 32.06], [-2.46, 11.46, 31.9], [-7.43, 7.59, 31.69], [-4.81, 8.28, 31.92], [-5.26, 10.99, 53.18], [3.57, 7.19, 53.39], [-7.56, 7.74, 53.18], [1.27, 3.93, 53.39], [3.57, 7.19, 50.66], [-7.56, 7.73, 50.56], [1.28, 3.94, 50.66], [-5.26, 10.98, 50.56], [-7.56, 7.73, 47.87], [1.27, 3.93, 47.87], [-5.26, 10.98, 47.87], [3.57, 7.19, 47.87], [1.28, 3.94, 45.19], [-5.26, 10.98, 45.19], [3.57, 7.19, 45.19], [-7.55, 7.73, 45.19], [-5.26, 10.99, 42.51], [3.58, 7.19, 42.51], [-7.55, 7.74, 42.51], [1.28, 3.94, 42.51], [3.58, 7.2, 39.82], [-7.55, 7.74, 39.82], [1.28, 3.94, 39.82], [-5.25, 10.99, 39.82], [-7.55, 7.74, 37.14], [1.29, 3.95, 37.14], [-5.25, 11.0, 37.14], [3.58, 7.2, 37.14], [1.29, 3.95, 34.49], [-5.3, 11.02, 34.44], [3.58, 7.2, 34.32], [-7.58, 7.78, 34.42], [-5.04, 10.98, 31.77], [3.6, 7.19, 31.52], [-1.36, 3.37, 31.56], [1.29, 3.97, 31.4]], "largest_force_eV_per_A": 0.05}, "run_times": ["structure search with the learned potential PET-MAD and D3 (204 atoms): 389 s on 16 vCPUs (AMD EPYC).", "r²SCAN+rVV10 potentials and edges of a bulk crystal in our DFT code, 2 runs (4 to 8 atoms): 7 to 10 s each on 16 vCPUs (AMD EPYC).", "HSE06 band edges of a bulk crystal in our DFT code, 2 runs (4 to 8 atoms): 9 to 18 s each on 16 vCPUs (AMD EPYC).", "r²SCAN+rVV10 relaxation of a slab in our DFT code (204 atoms): 481 s on 60 vCPUs (Intel Xeon).", "r²SCAN+rVV10 single point of a slab in our DFT code (204 atoms): 533 s on 60 vCPUs (Intel Xeon).", "r²SCAN+rVV10 relaxation of a slab in our DFT code, 2 runs (96 to 108 atoms): 68 to 483 s each on 16 vCPUs (AMD EPYC, Intel Xeon).", "r²SCAN+rVV10 single point of a slab in our DFT code, 2 runs (96 to 108 atoms): 87 to 308 s each on 16 vCPUs (AMD EPYC)."]}